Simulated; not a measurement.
{"series": "Pairs of B on a site of C with a defect between the sites in 4H-SiC, at the charge +2", "what_changes": "the partner", "about": "These values are gathered from the members' own records, and the series may have further members that aren't given here. A pair of members is compared in the methods that have both. The methods disagree on it if two put it in opposite orders, each by more than any stated margin, and it's otherwise too close to tell if one is within that margin. Signs are counted likewise. A percentage is null where the mean size is within the margin. Agreement between methods doesn't show that they're right.", "quantities": [{"quantity": "the relaxation volume with the Fermi level tied to the conduction band's edge, in Å³", "methods_and_checks": ["Plane-wave PAW DFT, from supercells' stresses, with each method on its own lattice. Against measurements, and as a share of their mean size, HSE06 missed the volumes of 12 dopants in Si, Ge, GaAs and diamond by 20% on average, the pressure shifts of 16 levels in Si, Ge, GaAs and InP by 19%, and the traceless dipoles of 6 defects in Si and diamond by 26%, with every clear sign right. Most of those levels' shifts are largely the band's own. No other host was checked, and so no oxide or nitride."], "members": [{"member": "an interstitial F", "HSE06": 14.0, "DD-r²SCAN": 14.1, "r²SCAN": 14.3}, {"member": "an interstitial O", "HSE06": 12.4, "DD-r²SCAN": 12.6, "r²SCAN": 12.8}], "agreement": {"margin": 0.7, "all methods": {"on_each_member's_sign": {"agree": 2, "disagree": 0}, "on_each_pair's_order": {"agree": 1, "disagree": 0}}, "DD-r²SCAN against HSE06": {"on_each_member's_sign": {"agree": 2, "disagree": 0}, "on_each_pair's_order": {"agree": 1, "disagree": 0}, "mean_difference": 0.15, "mean_absolute_difference_as_percent_of_the_mean_size": 1.1, "mean_absolute_difference_in_changes_between_members_as_percent_of_their_mean_size": 6.2}, "r²SCAN against HSE06": {"on_each_member's_sign": {"agree": 2, "disagree": 0}, "on_each_pair's_order": {"agree": 1, "disagree": 0}, "mean_difference": 0.35, "mean_absolute_difference_as_percent_of_the_mean_size": 2.7, "mean_absolute_difference_in_changes_between_members_as_percent_of_their_mean_size": 6.2}}}]}